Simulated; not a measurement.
{"formula": "Pd5GaBi", "space_group": "P4/mmm", "property": "plasma frequency and Fermi velocity", "method": {"name": "r²SCAN", "program": "The DFT code and BoltzTraP2 26.3.1", "known_error": "In our tests on 28 metals, its plasma frequencies missed the measured ones by 13% in the median and were mostly too high, most of all in the magnets Fe and FeSn, at 1.7 and 2.6 times the measured."}, "notes": ["BoltzTraP2 interpolated the bands from 1014 irreducible k-points. The sums over the Fermi surface are at 300 K, without spin–orbit coupling. The plasma frequency is Drude's, unscreened. All electrons are taken to have one mean free path λ, which isn't calculated. Correlations that make electrons heavier are left out."], "values": {"plasma_frequency_eV": 3.62, "rms_fermi_velocity_1e5_m_per_s": 6.75, "resistivity_times_mean_free_path_1e-16_ohm_m2": 27.8, "lowest_plasma_frequency_eV": 3.28, "highest_plasma_frequency_eV": 4.23, "resistivity_times_mean_free_path_along_best_axis_1e-16_ohm_m2": 21.5, "resistivity_times_mean_free_path_along_worst_axis_1e-16_ohm_m2": 32.6}, "structure": {"cell": {"a": 3.983, "c": 7.561}, "sites": [["Pd", "1a", 0, 0, 0], ["Pd", "4i", 0, 0.5, 0.2446], ["Ga", "1c", 0.5, 0.5, 0], ["Bi", "1b", 0, 0, 0.5]], "relaxed_in": "r²SCAN", "starting_structure": "a guess, made by putting other elements into another crystal's structure, and relaxing or resizing it with learned potentials"}, "ground_state": {"method": "r²SCAN", "program": "dft", "energy_above_hull_meV_per_atom": 33, "magnetic_order": "none"}, "notes_on_the_results": {"notes": ["The plasma frequency is 3.28 eV in the ab plane and 4.23 along c, with a root mean square of 3.62. On their own k-mesh, these sums have 0.19 states per eV and atom at the Fermi level.", "The resistivity times λ is 32.6 × 10⁻¹⁶ Ω m² in the ab plane and 21.5 along c, with a harmonic mean of 27.8."]}, "run_times": {"this_property": ["r²SCAN single point with band energies, 2 runs (7 atoms, 384 k-points): 12 s (bands at 72 k-points) and 15 s (bands at 168 k-points) on 4 vCPUs (AMD EPYC).", "r²SCAN single point with band energies, 5 runs (7 atoms, 384 k-points): from 9 s (bands at 320 k-points) to 15 s (bands at 1,014 k-points) on 16 vCPUs (AMD EPYC), summing to 57 s.", "BoltzTraP2, band interpolation and Boltzmann transport, 4 runs (7 atoms): from 6 s (7 bands, 72 irreducible k-points) to 13 s (7 bands, 1,014 irreducible k-points) on 4 vCPUs (Intel Xeon), summing to 35 s.", "Together these used 19 vCPU-minutes."]}}